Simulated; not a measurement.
{"formula": "GaAsO4·H2O", "space_group": "C2/c", "property": "Bader charges", "method": {"name": "r²SCAN, with Bader's analysis of the density", "program": "our DFT code", "known_error": "In our tests on over 100 crystals, our DFT code's and VASP's mean charges of an element differed by 0.01 e in the median, and by about 0.3 e at most, in perchlorates, where our DFT code's match a calculation with all the electrons."}, "notes": ["A Bader charge is not an oxidation state: in a salt it's usually smaller, and in an alloy it also counts how the atoms share the space.", "Our own script averages the atoms' charges, and gives any maximum of the density on a bond between two like atoms of a non-metal or metalloid to those atoms.", "The remaining notes are on the crystal's structure and ground state.", "The gap in r²SCAN is typically 20 to 30% too narrow, by our tests."], "structure": {"cell": {"a": 6.77, "b": 7.961, "c": 7.372, "beta": 114.36}, "sites": [["Ga", "4c", 0.25, 0.25, 0], ["H", "8f", 0.0837, 0.0464, 0.6971], ["As", "4e", 0, 0.4253, 0.25], ["O", "4e", 0, 0.8778, 0.25], ["O", "8f", 0.0198, 0.308, 0.0699], ["O", "8f", 0.2271, 0.4554, 0.8515]], "relaxed_in": "r²SCAN", "starting_structure": "a guess, made by putting other elements into another crystal's structure, and relaxing or resizing it with learned potentials"}, "values": {"mean_charges_e": {"Ga": 2.07, "H": 0.66, "As": 2.88, "O": -1.26}, "mean_basin_volumes_Å3": {"Ga": 7.1, "H": 1.4, "As": 7.4, "O": 14.6}}, "ground_state": {"method": "r²SCAN", "program": "our DFT code", "energy_above_hull_meV_per_atom": 0, "magnetic_order": "none"}, "run_times": {"this_property": ["Our DFT code, r²SCAN single point with Bader charges (18 atoms, 245 k-points): 11 s on 16 vCPUs (Intel Xeon)."]}}